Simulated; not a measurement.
{"reaction": "Ru(C2H5)Cp(CO)2 + Si(O)(OSiH3)2 → Ru(OSi(OSiH3)2(CH2CH3))Cp(CO)2", "site": "Si(O)(OSiH3)2 stands for a silanone, which is an Si=O. The surface is silica.", "what": "Addition across Si=O. It breaks Ru–C, and makes Ru–O and Si–C.", "abbreviations": {"Cp": "cyclopentadienyl, C5H5"}, "about": "In area-selective deposition, unwanted growth often starts at a few sites or flaws of the surface that should stay bare. This is one first reaction at such a site, of a precursor, a fragment of one, an inhibitor, a co-reactant or a by-product. The second reactant is a small molecule that stands for one site of a surface, and its other groups only cap the bonds that would go on into the solid. It's free in the gas, so it lacks the solid's stiffness, crowding and neighbouring sites, and a cap that bends round and binds can set a value or a trend. Each molecule is taken as a monomer, though some dimerise, as many of Al's do. The entropies and rates are those of two free molecules, so they don't give a chance of sticking to a surface. The reaction was listed by rule, so the same pair may react faster in another way, and its molecules may never have been made. A complex may be held by a cap, and needn't be the lowest. Formulas show which atoms were joined at the start, and no multiple bonds.", "method": {"program": "PySCF 2.15.1, in Gaussian basis sets with density fitting. Elements beyond Kr have scalar-relativistic core potentials, and lighter ones no relativity.", "search": "The learned potential OrbMol-v2 searched each molecule's shapes, conformers and spins. It sought the path from random guesses with the bonds half made, and by drawing the free molecules together, and followed each saddle down on both sides. Isomers of one complex are taken to interconvert freely.", "structures": "The lowest few forms of each molecule and the lowest path's saddles were relaxed in ωB97X-D3(BJ), in def2-TZVP with def2-SVP on C and H. So were that path's intermediates, and the reactants' complex and the deepest one where the potential binds them by over 34 kJ/mol, in one whole spin. That functional also gave the harmonic vibrations (by finite differences), the dipoles, the Mayer bond orders and the Hirshfeld charges, whose free atoms are spherical, spin-restricted Hartree–Fock ones.", "energies": "Single points on those structures in def2-TZVPD, with no counterpoise correction. ωB97M-V is the main method, and each molecule has the spin that is lowest in it. Open shells are unrestricted, and so is a singlet saddle, pair's complex or molecule with a partly filled d shell, where ωB97X-D3(BJ) finds that lower. Those states were tested for stability only in that functional, from which the others start. The d⁰ molecules of Cr, Ru and Os were tested too, unless a doubt says otherwise, but are taken as open shells only where all four functionals prefer that by 8 kJ/mol or more, since exact exchange favours it. Other singlet molecules are restricted and untested. r²SCAN has no exact exchange, and usually puts barriers too low. Spin–orbit coupling is left out, but for the levels of free O, OH and halogen atoms, which are from separate first-order PBE0 runs in our DFT code.", "thermal_terms": "Ideal gases at 1 bar, of rigid rotors with unscaled harmonic vibrations, each in one conformer. The entropy of modes under about 100 cm⁻¹ is damped by Grimme's formula. All the methods share these terms.", "rates": "Transition-state theory from the free reactants over each saddle, with Eckart's tunnelling. That is in series with their meeting, as hard spheres 5 Å across, and with the products' parting, by detailed balance with such a meeting (or for a single product, with its falling apart at kT/h). They're forward rates, in the limit of high pressure, with any complex in a steady state. An error of 10 kJ/mol changes one eightfold at 300 °C. The shared entropies' error can be tenfold too, and isn't in the spread."}, "known_errors": ["Against measurements on small molecules, ωB97M-V missed three of our five marks. Its reaction enthalpies are off by 7 kJ/mol on average (8%) in 27 cases with no transition metal, which passed, and by 20 (24%) in 14 with one, which missed. Its 16 rates of abstraction are off threefold on average, which passed. Its 12 other rates are off twentyfold, and their changes between like cases by 106%, which missed. The worst are its only two of transition metals: Ti(NMe2)4 with NH3 is ten million times too slow, for no known reason, and Fe(CO)4 with H2, which changes spin, 20,000 times too fast. Its 20 activation energies are off by 7 kJ/mol (42%), which missed. In that order CCSD(T), which lacks that Ti case, is off by 6%, 16%, elevenfold, eightfold and 21%. Four more cases have no calculated rate. Nearly all the rates are of silanes and germanes, and none is of Mo, W, Ru, Rh or Ir, nor of an exchange between centres, a silylation, an addition to an oxo or a transfer of O.", "In 47 random cases with a rate, most of them small, a separate search from other random starts gave one over ten times higher in 1 (2%), by 300,000 times, and over ten times lower in 2.", "DFT refines only the potential's lowest saddle for a stage, unless that fails. ", "No site's model was checked against a measurement on a surface. So a small difference between two sites may be chance."], "molecules": {"Ru(C2H5)Cp(CO)2": {"spin": "singlet", "reacting_bonds": ["Ru–C 2.13 Å, order 0.91"], "charges_e": ["Ru +0.33"], "dipole_D": 2.94, "symmetry_number": 1}, "Si(O)(OSiH3)2": {"spin": "singlet", "dipole_D": 2.97, "symmetry_number": 2}, "Ru(OSi(OSiH3)2(CH2CH3))Cp(CO)2": {"spin": "singlet", "reacting_bonds": ["Ru–O 2.05 Å, order 0.63", "Si–C 1.86 Å, order 1.14"], "charges_e": ["Ru +0.41", "Si +0.47"], "dipole_D": 4.6, "symmetry_number": 1}}, "the_parted_bond_in_the_product": "Ru–C 4.82 Å, order 0.00", "reaction_enthalpy_at_298_K_kJ_mol": {"ωB97M-V": -217.4, "PW6B95-D3(BJ)": -212.8, "PBE0-D3(BJ)": -211.4, "r²SCAN-D4": -205.9, "range": "11.5 kJ/mol, 5% of their mean size", "signs": "agree"}, "of_which_zero_point_kJ_mol": 4.6, "reaction_entropy_at_298_K_J_mol_K": -197.3, "ωB97M-V_reaction_free_energy_at_1_bar_kJ_mol": {"100 °C": -143.0, "200 °C": -122.4, "300 °C": -101.8, "400 °C": -81.3}, "paths": [{"whole_spin": "singlet", "tries": 556, "path": "The lowest that one search found. A lower one may exist.", "another_search": "Those tries were in two searches, of which the other gave a path that DFT didn't confirm whole.", "stages": [{"saddle_between": "the reactants' complex and an intermediate in which the incoming O or N is bound to a CO's carbon, by descents on the potential, whose saddle is like this one", "imaginary_mode_cm-1": "118i", "enthalpy_over_the_free_reactants_at_298_K_kJ_mol": {"ωB97M-V": -10.8, "PW6B95-D3(BJ)": -7.8, "PBE0-D3(BJ)": -4.7, "r²SCAN-D4": 2.7, "range": "13.5 kJ/mol, of values near zero", "signs": "differ"}, "of_which_zero_point_kJ_mol": 2.9, "entropy_at_298_K_J_mol_K": -214.4, "parting": ["Ru–C 2.20 Å, order 0.69"], "forming": ["Ru–O 3.23 Å, order 0.04", "Si–C 2.31 Å, order 0.30"], "charge_on_the_first_reactants_atoms_e": 0.34, "structure_Å": "Ru 0.00 0.00 0.00; C 1.89 1.12 0.05; H 2.79 0.91 0.68; H 2.34 0.65 -0.84; C 1.81 2.64 -0.15; H 1.27 2.88 -1.07; H 1.28 3.14 0.67; H 2.81 3.10 -0.22; C 0.97 -1.99 0.45; H 2.05 -2.09 0.58; C 0.05 -1.67 1.50; H 0.29 -1.52 2.55; C -1.25 -1.59 0.92; H -2.17 -1.37 1.45; C -1.13 -1.85 -0.48; H -1.95 -1.88 -1.19; C 0.26 -2.09 -0.77; H 0.68 -2.34 -1.74; C -0.29 0.80 -1.66; O -0.50 1.22 -2.71; C -0.92 1.43 0.87; O -1.57 2.25 1.29; O 0.54 1.12 2.98; Si 1.91 0.88 2.35; O 2.72 -0.53 2.48; Si 4.32 -0.81 2.73; H 4.76 -0.27 4.04; H 5.12 -0.20 1.63; H 4.51 -2.28 2.71; O 3.05 2.04 2.58; Si 2.84 3.43 3.45; H 2.60 3.12 4.88; H 4.11 4.20 3.33; H 1.73 4.24 2.91"}, {"saddle_between": "an intermediate in which the incoming O or N is bound to a CO's carbon and the product, by descents on the potential, whose saddle is like this one", "imaginary_mode_cm-1": "138i", "enthalpy_over_the_free_reactants_at_298_K_kJ_mol": {"ωB97M-V": -89.6, "PW6B95-D3(BJ)": -90.4, "PBE0-D3(BJ)": -100.6, "r²SCAN-D4": -83.9, "range": "16.7 kJ/mol, 18% of their mean size", "signs": "agree"}, "of_which_zero_point_kJ_mol": 2.8, "entropy_at_298_K_J_mol_K": -199.6, "parting": ["Ru–C 3.30 Å, order 0.04"], "forming": ["Ru–O 2.61 Å, order 0.10", "Si–C 1.85 Å, order 1.14"], "other_bonds_between_the_two": ["C–O 1.44 Å, order 0.68"], "charge_on_the_first_reactants_atoms_e": 0.07, "structure_Å": "Ru 0.00 0.00 0.00; C 3.19 -0.80 -0.22; H 3.50 -0.91 0.84; H 2.17 -1.23 -0.28; C 4.14 -1.56 -1.15; H 4.18 -2.63 -0.90; H 3.81 -1.48 -2.20; H 5.16 -1.16 -1.10; C -0.42 -1.46 1.68; H 0.36 -2.01 2.21; C -0.87 -0.14 2.03; H -0.55 0.45 2.89; C -1.84 0.25 1.05; H -2.39 1.19 1.02; C -1.96 -0.83 0.10; H -2.63 -0.85 -0.75; C -1.11 -1.91 0.54; H -1.00 -2.88 0.05; C 0.01 0.01 -1.88; O -0.10 -0.03 -3.02; C 0.53 1.91 0.04; O 0.08 3.01 0.00; O 1.93 1.73 0.33; Si 3.10 1.01 -0.58; O 2.77 1.22 -2.16; Si 2.58 2.44 -3.26; H 3.59 3.50 -3.01; H 1.22 3.01 -3.14; H 2.78 1.87 -4.61; O 4.50 1.74 -0.18; Si 4.88 3.20 0.47; H 4.65 3.18 1.94; H 6.32 3.45 0.19; H 4.06 4.28 -0.15"}], "lowest_complexes_found": [{"what": "an intermediate in which the incoming O or N is bound to a CO's carbon", "enthalpy_over_the_free_reactants_at_298_K_kJ_mol": {"ωB97M-V": -124.7, "PW6B95-D3(BJ)": -119.6, "PBE0-D3(BJ)": -134.6, "r²SCAN-D4": -111.6, "range": "23.0 kJ/mol, 19% of their mean size", "signs": "agree"}, "entropy_at_298_K_J_mol_K": -209.2, "parting": ["Ru–C 2.52 Å, order 0.25"], "forming": ["Ru–O 2.95 Å, order 0.00", "Si–C 1.85 Å, order 1.02"], "other_bonds_between_the_two": ["C–O 1.40 Å, order 0.83"], "charge_on_the_first_reactants_atoms_e": 0.07}, {"what": "the reactants' complex", "enthalpy_over_the_free_reactants_at_298_K_kJ_mol": {"ωB97M-V": -49.9, "PW6B95-D3(BJ)": -49.0, "PBE0-D3(BJ)": -53.9, "r²SCAN-D4": -59.9, "range": "10.9 kJ/mol, 20% of their mean size", "signs": "agree"}, "entropy_at_298_K_J_mol_K": -181.2, "parting": ["Ru–C 2.13 Å, order 0.90"], "forming": ["Ru–O 3.94 Å, order 0.00", "Si–C 5.41 Å, order 0.00"], "other_bonds_between_the_two": ["O–Si 2.03 Å, order 0.41"], "charge_on_the_first_reactants_atoms_e": 0.27}]}], "rates": {"°C": [100, 200, 300, 400], "log10_rate_constant_cm3_per_molecule_and_s": {"ωB97M-V": [-16.1, -16.2, -16.2, -16.2], "PW6B95-D3(BJ)": [-16.5, -16.5, -16.5, -16.4], "PBE0-D3(BJ)": [-16.9, -16.9, -16.8, -16.7], "r²SCAN-D4": [-18.0, -17.7, -17.5, -17.3], "range": [1.9, 1.5, 1.3, 1.1]}, "ωB97M-V_log10_chance_per_collision": [-6.5, -6.6, -6.7, -6.7], "ωB97M-V_limited_at_300_°C_by": "a saddle", "ωB97M-V_tunnelling_factor_at_the_highest_saddle": [1.0, 1.0, 1.0, 1.0]}, "doubts": ["Some of these results are doubtful; see the notes after them."], "notes_on_the_results": {"doubts": ["Its highest saddle lies below the free reactants in electronic energy, where transition-state theory overstates the rate. No barrier was sought on the way into the complex before it."]}, "run_times": ["search over shapes, conformers and spins, with the learned potential OrbMol-v2, 2 runs (12 to 22 atoms): 47 to 219 s each on 4 vCPUs (AMD EPYC).", "ωB97X-D3(BJ) relaxations and vibrations, and single points in four functionals, in PySCF, 2 runs (12 to 22 atoms): 532 to 4,046 s each on 8 vCPUs (AMD EPYC).", "search over shapes, conformers and spins, with the learned potential OrbMol-v2 (34 atoms): 373 s on 16 vCPUs (AMD EPYC).", "ωB97X-D3(BJ) relaxations and vibrations, and single points in four functionals, in PySCF (34 atoms): 13,561 s on 32 vCPUs (AMD EPYC).", "search for a reaction's path, with the learned potential OrbMol-v2, 3 runs (34 atoms): 2,709 to 6,292 s each on 16 vCPUs (AMD EPYC).", "ωB97X-D3(BJ) relaxation of a complex, its vibrations, and single points in four functionals, in PySCF, 4 runs (34 atoms): 9,249 to 11,315 s each on 32 vCPUs (AMD EPYC, Intel Xeon).", "a saddle search in PySCF, with no result as it passed its time limit: 60,004 s on 32 vCPUs (AMD EPYC).", "ωB97X-D3(BJ) saddle search and vibrations, and single points in four functionals, in PySCF (34 atoms): 33,725 s on 60 vCPUs (Intel Xeon).", "ωB97X-D3(BJ) saddle search and vibrations, and single points in four functionals, in PySCF, 2 runs (34 atoms): 9,299 to 11,253 s each on 32 vCPUs (AMD EPYC)."]}